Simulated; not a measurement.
{"title": "F dissolved in MoP, between its sites and at its vacancies", "series": ["F in conducting borides, oxides and phosphides, at vacancies", "F in conducting borides, oxides and phosphides, between the sites", "Light impurities in MoP, at Mo vacancies", "Light impurities in MoP, at P vacancies", "Light impurities in MoP, between the sites"], "method": "Plane-wave PAW DFT in VASP 6.6.1, in a neutral periodic cell of the ideal crystal, of fixed size, with no spin–orbit coupling. The supercells have no spin, though PBEsol tested the guest's main structures for a moment. The learned potentials PET-MAD-S 1.6 and PET-OMAD-S 1.0 proposed structures and shaped the optimiser's steps, and give none of the values. r²SCAN relaxed them with quicker settings: a coarse 2×2×2 k-mesh, a smearing of 0.2 eV, a cutoff of 400 eV, and softer PAW datasets, some with fewer semicore shells. Those also gave the guest's force constants, by central differences with the host held still. Its final energies are single points at 500 eV, with the recommended or harder datasets, on a 5×5×5 mesh in the coarse mesh's density (Harris's energy), extrapolated from a smearing of 0.1 eV to none. For those each structure was given any symmetry that it had within 0.1 Å, and stretched to those datasets' lattice, which was relaxed at 800 eV. r²SCAN+rVV10, PBEsol and RPBE gave single points at those structures on the coarse mesh, stretched to each one's own lattice (for r²SCAN+rVV10 only to first order, by the pressure), and take r²SCAN's correction for the mesh and its force constants. Each relaxed its own gases and elements.", "search": "Each potential relaxed the guest from starts all over the crystal and within 2.8 Å of each vacancy, and shook the lowest forms. Forms with a neighbour of another element in the vacancy, and the guest at that neighbour's site, were also sought. r²SCAN screened the unlike low ones by single points, and relaxed the likeliest. A lower form can be missed, and the guest meets no other defect or guest. Twenty random cases were searched again, harder and from another seed but with the same potentials. They gave no lower interstitial, and one trap that was 0.04 eV lower. ", "definitions": "A solution energy is that of putting one guest atom in the crystal, in the lowest form found, and is positive where that costs energy. It's static unless it has the zero-point energies, of the guest and the gas alone. At a vacancy the guest may take the empty site or lie beside it, and the removed atom joins its own pure element (body-centred cubic Mo; black P), so those energies are lower in a crystal that is poor in that element, and the sites are not for one equilibrium. A binding energy is that gained when an interstitial guest meets a vacancy that is already there. A solubility is the guests per host atom in equilibrium with 1 bar of each named gas, for an ideal gas and guests that don't meet. Above about −2 it only says how far the guest's activity must fall for the solution to be dilute, and any compound that the guest forms with the host would cap it. Values at a temperature count the guest's own harmonic vibrations and its equivalent places, but not the host's vibrations, expansion, melting or changes of phase, which can be worth a decade or two. A relaxation volume is the defect's swelling of the crystal at a fixed shape: the rise in the cell's pressure times its volume, over the bulk modulus for an even scaling of the perfect crystal. A free crystal's can differ much where the crystal is anisotropic or its atoms shift under pressure, and a small one even in sign. The strain energy is roughly what the even swelling would release, and hasn't been taken off.", "known_errors": "We found no sound measurement for this sort of guest and host, so these values are unchecked. In tests, a still finer mesh moved solution and binding energies by up to 0.07 eV (6%) in eight cases, harder datasets at 600 eV by up to 0.04 eV (1%) in six, and a self-consistent density moved five solution energies by up to 0.03 eV (1%). Seventeen metals' vacancies were within 3% of a second program's. The fine mesh's own correction can be 0.6 eV (20 to 60%), so the other methods, which borrow it, aren't wholly independent. The cell's size wasn't tested. Relaxation volumes come from the coarse mesh, and were up to 12% off for five interstitials, and probably about 20% for copper's vacancy, though one doubtful test gave 50%.", "host": {"name": "MoP", "structure": "WC type", "space_group": "P-6m2 (187)", "r²SCAN lattice constants, Å": [3.237, 3.237, 3.184], "r²SCAN bulk modulus, under a uniform stretch with no relaxation, GPa": 233, "supercell": "128 sites, about 13 Å or more from their images", "formation energy, eV per atom": {"r²SCAN": -0.7, "r²SCAN+rVV10": -0.72, "PBEsol": -0.76, "RPBE": -0.63}, "r²SCAN mean Bader charges, e": {"Mo": 0.76, "P": -0.76}}, "forms": {"as an interstitial": {"solution energy, eV": {"from F₂ gas": {"static": {"r²SCAN": 0.58, "r²SCAN+rVV10": 0.52, "PBEsol": 1.13, "RPBE": 1.37}, "with zero-point energies": {"r²SCAN": 0.63, "r²SCAN+rVV10": 0.58, "PBEsol": 1.18, "RPBE": 1.42}}, "from HF, leaving H₂": {"static": {"r²SCAN": 3.41, "r²SCAN+rVV10": 3.35, "PBEsol": 3.93, "RPBE": 4.07}, "with zero-point energies": {"r²SCAN": 3.38, "r²SCAN+rVV10": 3.31, "PBEsol": 3.9, "RPBE": 4.04}}}, "agreement": "r²SCAN, r²SCAN+rVV10, PBEsol and RPBE put the static solution energy from F₂ gas from 0.52 to 1.37 eV, a spread of 147% of r²SCAN's value.", "log₁₀ of the solubility in this form": {"under F₂": {"100 °C": {"r²SCAN": -13.3, "r²SCAN+rVV10": -12.5, "PBEsol": -20.6, "RPBE": -23.9}, "400 °C": {"r²SCAN": -9.5, "r²SCAN+rVV10": -9.1, "PBEsol": -13.6, "RPBE": -15.5}, "800 °C": {"r²SCAN": -7.7, "r²SCAN+rVV10": -7.5, "PBEsol": -10.3, "RPBE": -11.5}}, "under HF and H₂": {"100 °C": {"r²SCAN": -50.7, "r²SCAN+rVV10": -49.8, "PBEsol": -57.8, "RPBE": -59.7}, "400 °C": {"r²SCAN": -30.4, "r²SCAN+rVV10": -30.0, "PBEsol": -34.3, "RPBE": -35.4}, "800 °C": {"r²SCAN": -21.0, "r²SCAN+rVV10": -20.7, "PBEsol": -23.4, "RPBE": -24.1}}}, "r²SCAN's lowest form": {"form": "The guest lies 1.87 Å from the nearest site, which is one of Mo.", "guest's nearest atoms' distances, Å": {"Mo": [2.06, 2.06, 2.06], "P": [2.56, 2.56, 2.56, 2.57, 2.57, 2.57]}, "guest's Bader charge, e": -0.76, "guest's Bader volume, Å³": 7.5, "quanta of the guest's vibrations, meV": [36, 65, 65], "relaxation volume, Å³": 10.7, "strain energy of the fixed cell, eV": 0.04, "atoms around the guest (x y z from it, Å)": "Mo 0.00 2.06 0.00; Mo 1.78 -1.03 0.00; Mo -1.78 -1.03 0.00; P 0.00 -1.97 -1.65; P 0.00 -1.97 1.65; P 1.70 0.98 -1.65; P 1.70 0.98 1.65; P -1.70 0.98 -1.65; P -1.70 0.98 1.65"}}, "at the Mo vacancy": {"lone vacancy's formation energy, eV": {"r²SCAN": 2.3, "r²SCAN+rVV10": 2.41, "PBEsol": 2.4, "RPBE": 2.09}, "solution energy, with the making of the vacancy, eV": {"from F₂ gas": {"static": {"r²SCAN": 0.92, "r²SCAN+rVV10": 0.94, "PBEsol": 1.36, "RPBE": 1.38}, "with zero-point energies": {"r²SCAN": 0.95, "r²SCAN+rVV10": 0.97, "PBEsol": 1.39, "RPBE": 1.41}}, "from HF, leaving H₂": {"static": {"r²SCAN": 3.74, "r²SCAN+rVV10": 3.76, "PBEsol": 4.16, "RPBE": 4.07}, "with zero-point energies": {"r²SCAN": 3.69, "r²SCAN+rVV10": 3.71, "PBEsol": 4.11, "RPBE": 4.03}}}, "binding energy, eV": {"static": {"r²SCAN": 1.97, "r²SCAN+rVV10": 2.0, "PBEsol": 2.17, "RPBE": 2.08}, "with zero-point energies": {"r²SCAN": 1.99, "r²SCAN+rVV10": 2.02, "PBEsol": 2.19, "RPBE": 2.1}}, "agreement": "r²SCAN, r²SCAN+rVV10, PBEsol and RPBE put the static binding energy from 1.97 to 2.17 eV, a spread of 10% of r²SCAN's value.", "log₁₀ of the vacancies per host atom that would trap half of the guests": {"100 °C": {"r²SCAN": -27.8, "r²SCAN+rVV10": -28.1, "PBEsol": -30.5, "RPBE": -29.3}, "400 °C": {"r²SCAN": -15.9, "r²SCAN+rVV10": -16.1, "PBEsol": -17.4, "RPBE": -16.7}, "800 °C": {"r²SCAN": -10.3, "r²SCAN+rVV10": -10.5, "PBEsol": -11.3, "RPBE": -10.9}}, "in r²SCAN": {"form": "The guest lies 1.52 Å from the nearest site, which is one of Mo. Site with no atom of its own within 0.7 Å: Mo (1.5 Å from the guest).", "guest's nearest atoms' distances, Å": {"Mo": [2.12, 2.12], "P": [2.47, 2.47, 2.47, 2.47]}, "guest's Bader charge, e": -0.74, "guest's Bader volume, Å³": 9.1, "quanta of the guest's vibrations, meV": [36, 38, 55], "relaxation volume, Å³": 3.8, "strain energy of the fixed cell, eV": 0.01, "atoms around the guest (x y z from it, Å)": "Mo -1.95 -0.82 0.00; Mo -0.26 2.10 0.00; P 1.41 1.14 1.68; P 1.41 1.14 -1.68; P -0.28 -1.79 1.68; P -0.28 -1.79 -1.68; P -1.95 1.13 1.61; P -1.95 1.13 -1.61"}}, "at the P vacancy": {"lone vacancy's formation energy, eV": {"r²SCAN": 3.19, "r²SCAN+rVV10": 3.32, "PBEsol": 3.19, "RPBE": 2.77}, "solution energy, with the making of the vacancy, eV": {"from F₂ gas": {"static": {"r²SCAN": 0.97, "r²SCAN+rVV10": 1.0, "PBEsol": 1.35, "RPBE": 1.28}, "with zero-point energies": {"r²SCAN": 0.99, "r²SCAN+rVV10": 1.01, "PBEsol": 1.37, "RPBE": 1.29}}, "from HF, leaving H₂": {"static": {"r²SCAN": 3.8, "r²SCAN+rVV10": 3.82, "PBEsol": 4.15, "RPBE": 3.97}, "with zero-point energies": {"r²SCAN": 3.73, "r²SCAN+rVV10": 3.75, "PBEsol": 4.08, "RPBE": 3.91}}}, "binding energy, eV": {"static": {"r²SCAN": 2.8, "r²SCAN+rVV10": 2.85, "PBEsol": 2.97, "RPBE": 2.86}, "with zero-point energies": {"r²SCAN": 2.83, "r²SCAN+rVV10": 2.88, "PBEsol": 3.01, "RPBE": 2.9}}, "agreement": "r²SCAN, r²SCAN+rVV10, PBEsol and RPBE put the static binding energy from 2.80 to 2.97 eV, a spread of 6% of r²SCAN's value.", "log₁₀ of the vacancies per host atom that would trap half of the guests": {"100 °C": {"r²SCAN": -39.2, "r²SCAN+rVV10": -39.8, "PBEsol": -41.5, "RPBE": -40.1}, "400 °C": {"r²SCAN": -22.3, "r²SCAN+rVV10": -22.6, "PBEsol": -23.6, "RPBE": -22.8}, "800 °C": {"r²SCAN": -14.4, "r²SCAN+rVV10": -14.7, "PBEsol": -15.3, "RPBE": -14.8}}, "in r²SCAN": {"form": "The guest is on a site of P, 0.46 Å from its centre.", "guest's nearest atoms' distances, Å": {"Mo": [2.23, 2.23, 2.23, 2.85, 2.85, 2.85], "P": [2.72]}, "guest's Bader charge, e": -0.78, "guest's Bader volume, Å³": 9.7, "quanta of the guest's vibrations, meV": [30, 30, 35], "relaxation volume, Å³": -1.0, "strain energy of the fixed cell, eV": 0.0, "atoms around the guest (x y z from it, Å)": "Mo 0.00 -1.91 -1.16; Mo -1.65 0.95 -1.16; Mo 1.65 0.95 -1.16; P 0.00 0.00 -2.72; Mo 0.00 -1.93 2.10; Mo -1.67 0.96 2.10; Mo 1.67 0.96 2.10; P 3.21 0.00 0.47; P -3.21 0.00 0.47; P -1.61 2.78 0.47; P 1.61 2.78 0.47; P 1.60 -2.78 0.47; P -1.60 -2.78 0.47"}}}, "run_times": ["a perfect crystal, relaxed in r²SCAN in VASP, 4 runs (1 to 4 atoms): 63 to 2,263 s each on 32 vCPUs (AMD EPYC, Intel Xeon).", "a perfect crystal, relaxed in PBEsol in VASP, 3 runs (1 to 4 atoms): 40 to 911 s each on 32 vCPUs (AMD EPYC).", "a perfect crystal, relaxed in RPBE in VASP, 3 runs (1 to 4 atoms): 49 to 3,740 s each on 32 vCPUs (AMD EPYC, Intel Xeon).", "a perfect crystal, relaxed in r²SCAN+rVV10 in VASP, 3 runs (1 to 4 atoms): 50 to 1,752 s each on 32 vCPUs (AMD EPYC).", "a reference gas, relaxed in r²SCAN in VASP, with its vibrations, 3 runs (2 atoms): 197 to 355 s each on 16 vCPUs (AMD EPYC, Intel Xeon).", "a reference gas, relaxed in PBEsol in VASP, with its vibrations, 3 runs (2 atoms): 142 to 195 s each on 16 vCPUs (AMD EPYC, Intel Xeon).", "a reference gas, relaxed in RPBE in VASP, with its vibrations, 3 runs (2 atoms): 90 to 153 s each on 16 vCPUs (AMD EPYC).", "a reference gas, relaxed in r²SCAN+rVV10 in VASP, with its vibrations, 3 runs (2 atoms): 550 to 829 s each on 16 vCPUs (AMD EPYC).", "single points in r²SCAN and r²SCAN+rVV10 in VASP, with Bader charges by critic2, and r²SCAN's levels on the fine mesh, 8 runs (127 to 129 atoms): 3,260 to 10,830 s each on 32 vCPUs (AMD EPYC, Intel Xeon).", "a PBEsol single point in VASP, on the coarse mesh, 8 runs (127 to 129 atoms): 669 to 1,818 s each on 16 vCPUs (AMD EPYC).", "a RPBE single point in VASP, on the coarse mesh, 8 runs (127 to 129 atoms): 995 to 1,564 s each on 16 vCPUs (AMD EPYC, Intel Xeon).", "a search for forms and paths with the learned potential PET-MAD-S 1.6, which only proposes structures (129 atoms): 1,089 s on 8 vCPUs (AMD EPYC).", "a search for forms and paths with the learned potential PET-OMAD-S 1.0, which only proposes structures (129 atoms): 457 s on 8 vCPUs (AMD EPYC).", "the choice of the next runs, with any further paths from the learned potential PET-MAD-S 1.6, 4 runs: 1 to 2 s each on 4 vCPUs (AMD EPYC).", "a r²SCAN single point in VASP, to screen a proposed structure, 18 runs (127 to 129 atoms): 654 to 2,093 s each on 16 vCPUs (AMD EPYC, Intel Xeon).", "a r²SCAN relaxation in VASP, with the guest's force constants, 4 runs (128 to 129 atoms): 2,632 to 5,408 s each on 32 vCPUs (AMD EPYC, Intel Xeon).", "a r²SCAN search for a saddle in VASP, with the guest's force constants and a descent to its ends, 2 runs (129 atoms): 5,658 to 10,022 s each on 32 vCPUs (AMD EPYC, Intel Xeon).", "PBEsol single points in VASP, with and without spin, 4 runs (128 to 129 atoms): 1,686 to 3,049 s each on 16 vCPUs (AMD EPYC, Intel Xeon).", "a search for single sites' forms with the learned potential PET-MAD-S 1.6, which only proposes structures, 2 runs (127 atoms): 249 to 324 s each on 4 vCPUs (Intel Xeon).", "a search for single sites' forms with the learned potential PET-OMat-S 1.0, which only proposes structures, 2 runs (127 atoms): 168 to 253 s each on 4 vCPUs (Intel Xeon).", "a r²SCAN relaxation in VASP, 2 runs (127 atoms): 1,623 to 1,625 s each on 32 vCPUs (AMD EPYC).", "a search for the guest's forms at a vacancy with the learned potential PET-MAD-S 1.6, which only proposes structures, 4 runs (128 atoms): 206 to 306 s each on 8 vCPUs (AMD EPYC, Intel Xeon).", "a search for the guest's forms at a vacancy with the learned potential PET-OMAD-S 1.0, which only proposes structures, 2 runs (128 atoms): 139 to 214 s each on 8 vCPUs (AMD EPYC, Intel Xeon)."]}